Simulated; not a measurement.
{"formula": "Ag3IrBr8", "space_group": "R-3m", "property": "orbital make-up of the electronic states", "method": {"name": "r²SCAN+rVV10, with Löwdin's projections of the states", "program": "our DFT code", "known_error": "In our tests on 61 crystals, our DFT code and VASP agreed within 0.05 eV on a centre and 1 point on a share nine times in ten, but another choice of orbitals often changes a share by 10 to 60% of itself, and typically moves a centre by 0.1 eV, or by 0.3 for an early metal's d and 0.7 for a metal's p."}, "notes": ["Our DFT code projects the states on free atoms' orbitals, made orthogonal by Löwdin's method, and our own script averages over energy, so counts and shares are approximate.", "A shell's centre is the mean energy of the middle 80% of its filled states, over all its element's atoms, and its marks are the means around their 10% and 90% points. Its count includes its share of the bonds, so a formally empty shell has one too.", "Energies are from the Fermi level, and states are counted down to −12 eV, or −17 for Br 4p. A shell may have gaps between its marks, so its centre is a mean and needn't be a level. Weight in a distant band can pull a mark far out, and the centre too.", "Densities of states are of both spins, and are converged to about 5%, except beside narrow peaks and in dips. Those at the Fermi level are averaged over about 0.1 eV, so beside a steep edge they take in its tail.", "The rest of the states lies in shells that aren't named, such as most elements' outer s, or in no orbital, as between the atoms. Most metals' empty p shells aren't projected on, so their neighbours' counts and shares take in part of that weight.", "These states are calculated without spin–orbit coupling, which would split Br 4p and Ir 5d."], "caution": "The crystal's structure or ground state is in some doubt; see the notes after the results.", "values": {"filled_shells": {"Ag 4d": {"electrons_per_atom": 9.8, "centre_eV": -2.92, "lower_mark_eV": -4.3, "upper_mark_eV": -1.2}, "Ir 5d": {"electrons_per_atom": 7.5, "centre_eV": -2.94, "lower_mark_eV": -5.0, "upper_mark_eV": -0.6}, "Br 4p": {"electrons_per_atom": 5.3, "centre_eV": -2.83, "lower_mark_eV": -4.9, "upper_mark_eV": -0.6}}, "states_at_the_fermi_level_per_eV_per_atom": 0.85, "mean_states_per_eV_per_atom_in_ranges_from_the_fermi_level": {"−1.5 to 0 eV": 0.9, "−0.3 to 0 eV": 0.79, "0 to 0.3 eV": 0.55, "0 to 1.5 eV": 0.11}, "shares_at_the_fermi_level_percent": {"Br 4p": 63, "Ag 4d": 23, "Ir 5d": 13, "the rest": 1}, "states_at_the_fermi_level_per_eV_per_atom_of_its_element": {"Ag 4d": 0.77, "Ir 5d": 1.35, "Br 4p": 0.8}}, "structure": {"cell": {"a": 7.986, "c": 17.425}, "sites": [["Ag", "9d", 0.5, 0, 0.5], ["Ir", "3b", 0, 0, 0.5], ["Br", "6c", 0, 0, 0.2424], ["Br", "18h", 0.1451, 0.8549, 0.5834]], "relaxed_in": "r²SCAN+rVV10", "starting_structure": "a guess, made by putting other elements into another crystal's structure, and relaxing or resizing it with learned potentials"}, "ground_state": {"method": "r²SCAN+rVV10", "program": "our DFT code", "energy_above_hull_meV_per_atom": 1, "magnetic_order": "none"}, "notes_on_the_results": {"notes": ["Within 1.5 eV of the Fermi level the density of states, per eV and atom and averaged over about 0.1 eV, is highest (1.34) at −0.65 eV. It stays above half of that from −1.18 to +0.13 eV. Unaveraged, it is under 0.002, as in a gap or a very light band, from about +0.33 to +1.53 eV.", "The remaining notes are on the crystal's structure and ground state.", "In our runs, under 1% of the halogen-rich crystals that began from a measured structure were metals without moments. So the real crystal may distort, split its valences or take moments, and have a gap, though HSE06 seldom opened one in such a metal's own structure."]}, "run_times": {"this_property": ["Our DFT code, r²SCAN+rVV10 single point with density of states (12 atoms, 6×6×6 k-mesh, 10×10×10 k-mesh for the density of states): 43 s on 16 vCPUs (Intel Xeon)."]}}